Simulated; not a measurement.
{"property": "how strain changes a point defect's energies", "host": "silicon", "formula": "Si", "defect": "Se on a site of Si paired with Se on a site of Si", "symbol": "Se_Si–Se_Si", "method": "Plane-wave PAW DFT, in a supercell of 256 sites with one k-point away from Γ, Gaussian smearing of 0.01 eV and no symmetry, at 0 K and without vibrations, dispersion or spin–orbit coupling. Each charge starts from its own lowest site, structure and spin, which a search of many sites, rebonded shapes and random moves had found in r²SCAN and HSE06, without strain and with an older build. HSE06 relaxed the atoms to 0.005 eV/Å without strain, and to 0.01 at each strain of the series. DD-r²SCAN and r²SCAN each moved the atoms again, without strain. Each method has its own lattice and elastic constants, and its cutoff's middle is 390 eV in HSE06, 450 eV in DD-r²SCAN and 450 eV in r²SCAN. DD-r²SCAN is a dielectric-dependent global hybrid on r²SCAN, whose 8.5% of exact exchange is the inverse of r²SCAN's optical permittivity. G₀W₀ gives only the slope of the host's gap, on r²SCAN's orbitals and lattice and among 6×6×6 k-points, and warned that its gap or screening isn't converged. Each relaxed cell was searched for lower electronic states, with an open shell's net spin held. A strained one starts from the unstrained structure and magnetic order, so another form may come lower under strain. Dipoles come from the stress less the perfect supercell's, averaged over the defect's own symmetry. Charged formation energies have Kumagai and Oba's correction, with r²SCAN's static permittivity and its slope in the strain. Their dipoles take the band edge's own slope, in place of the program's estimated offset.", "known_error": "Against measurements, and as a share of their mean size, HSE06 missed the volumes of 12 dopants in Si, Ge, GaAs and diamond by 20% on average, the pressure shifts of 16 levels in Si, Ge, GaAs and InP by 19%, and the traceless dipoles of 6 defects in Si and diamond by 26%, with every clear sign right. Most of those levels' shifts are largely the band's own. No other host was checked, and so no oxide or nitride.", "definitions": "Strain and stress are positive in tension. The conventional cell's a lies along x and its b in the plane of x and y, and tensors are listed as xx, yy, zz, yz, xz and xy. The elastic dipole is minus the formation energy's slope in the strain, with the atoms' chemical potentials fixed. The relaxation volume is that energy's slope in the pressure, where 1 Å³ is 6.24 meV/GPa. It's the crystal's change of volume at a fixed number of sites. An atom's listed neighbours are only its nearest, and may leave out bonds that are over about a tenth longer. A charged defect's values depend on where its electrons go, and have the Fermi level tied to the valence band's top unless they name the conduction band. Where a strain splits either edge, dipoles and slopes take its mean, while the series takes the highest valence state and the lowest conduction one. Under biaxial strain the crystal is a film on the named plane with a free face, and under uniaxial stress a bar along the named direction with free sides, both by linear elasticity. Slopes are for the printed orientation under each equivalent plane or direction. The series takes at each sign the one that lowers the energy most, as if the defect could turn. Each charge is oriented and turned by itself, so the difference of two charges' printed slopes needn't be a level's.", "notes": [], "host_crystal": {"space_group": "Fd-3m", "a_b_c_Å": {"HSE06": [5.439, 5.439, 5.439], "DD-r²SCAN": [5.438, 5.438, 5.438], "r²SCAN": [5.444, 5.444, 5.444]}, "volume_per_atom_Å3": {"HSE06": 20.11, "DD-r²SCAN": 20.1, "r²SCAN": 20.17}, "bulk_modulus_GPa": {"HSE06": 98, "DD-r²SCAN": 99, "r²SCAN": 97}, "elastic_constants_in_HSE06_GPa": {"C11": 169, "C12": 63, "C44": 81}, "band_gap_eV": {"HSE06": 1.14, "DD-r²SCAN": 1.13, "r²SCAN": 0.77}, "gap_under_pressure_meV_per_GPa": {"HSE06": -17.8, "DD-r²SCAN": -17.0, "r²SCAN": -17.7, "G₀W₀": -15.4}, "dipole_to_add_per_unit_charge_for_the_conduction_band_in_HSE06_eV": [-1.7, -1.7, -1.7, 0.0, 0.0, 0.0]}, "states": [{"charge": 2, "net_spin_μB": 0, "structure_in_HSE06": {"point_group_within_0.04_Å": "-3m", "in_words": "One Se has 3 Si at 2.39 Å, and lies 0.39 Å from a site of Si, which in the perfect crystal has 4 neighbours at a mean 2.35 Å. One Se has 3 Si at 2.39 Å, and lies 0.38 Å from a site of Si, which in the perfect crystal has 4 neighbours at a mean 2.35 Å.", "nearest_atoms_Å": ["Se -0.90 0.90 0.90", "Se 0.90 -0.90 -0.90", "Si 0.67 2.17 2.17", "Si -0.68 -2.17 -2.17", "Si 2.17 0.68 -2.17", "Si -2.17 2.17 -0.68", "Si 2.17 -2.17 0.68", "Si -2.17 -0.68 2.17"]}, "Bader_charges_and_volumes_in_HSE06": "Se -1.16 e and 29.5 Å³; Se -1.16 e and 29.5 Å³", "elastic_dipole_eV": {"HSE06": [7.2, 7.2, 7.2, 5.6, -5.6, -5.6], "DD-r²SCAN": [7.3, 7.3, 7.3, 5.6, -5.6, -5.6], "r²SCAN": [7.4, 7.4, 7.4, 5.5, -5.5, -5.5]}, "relaxation_volume_Å3": {"HSE06": 11.8, "DD-r²SCAN": 11.9, "r²SCAN": 12.2}, "relaxation_volume_with_the_Fermi_level_at_the_conduction_band_Å3": {"HSE06": 6.1, "DD-r²SCAN": 6.4, "r²SCAN": 6.5}, "slopes_of_the_formation_energy": {"meV_per_%_of_biaxial_strain": {"(0 0 1), (0 1 0), (1 0 0)": {"HSE06": -91, "DD-r²SCAN": -93, "r²SCAN": -93}}, "meV_per_%_of_strain_under_uniaxial_stress": {"[1 1 0], [1 0 1], [0 1 -1]": {"HSE06": 17, "DD-r²SCAN": 17, "r²SCAN": 15}, "[1 -1 0], [1 0 -1], [0 1 1]": {"HSE06": -102, "DD-r²SCAN": -103, "r²SCAN": -103}}}}, {"charge": 1, "net_spin_μB": 1, "structure_in_HSE06": {"point_group_within_0.04_Å": "-3m", "in_words": "One Se has 3 Si at 2.40 Å, and lies 0.40 Å from a site of Si, which in the perfect crystal has 4 neighbours at a mean 2.35 Å. One Se has 3 Si at 2.40 Å, and lies 0.39 Å from a site of Si, which in the perfect crystal has 4 neighbours at a mean 2.35 Å.", "nearest_atoms_Å": ["Se -0.91 0.91 0.91", "Se 0.91 -0.91 -0.91", "Si 0.70 2.17 2.17", "Si -0.70 -2.17 -2.17", "Si 2.17 0.70 -2.17", "Si -2.17 2.17 -0.70", "Si 2.17 -2.17 0.70", "Si -2.17 -0.70 2.17"]}, "elastic_dipole_eV": {"HSE06": [6.3, 6.3, 6.3, 3.5, -3.5, -3.5], "DD-r²SCAN": [6.5, 6.5, 6.5, 3.5, -3.5, -3.5], "r²SCAN": [6.5, 6.5, 6.5, 3.4, -3.4, -3.4]}, "relaxation_volume_Å3": {"HSE06": 10.3, "DD-r²SCAN": 10.5, "r²SCAN": 10.7}, "relaxation_volume_with_the_Fermi_level_at_the_conduction_band_Å3": {"HSE06": 7.4, "DD-r²SCAN": 7.8, "r²SCAN": 7.9}, "slopes_of_the_formation_energy": {"meV_per_%_of_biaxial_strain": {"(0 0 1), (0 1 0), (1 0 0)": {"HSE06": -79, "DD-r²SCAN": -82, "r²SCAN": -82}}, "meV_per_%_of_strain_under_uniaxial_stress": {"[1 1 0], [1 0 1], [0 1 -1]": {"HSE06": 0, "DD-r²SCAN": -1, "r²SCAN": -2}, "[1 -1 0], [1 0 -1], [0 1 1]": {"HSE06": -74, "DD-r²SCAN": -76, "r²SCAN": -75}}}}, {"charge": 0, "net_spin_μB": 0, "structure_in_HSE06": {"point_group_within_0.04_Å": "-3m", "in_words": "One Se has 3 Si at 2.41 Å, and lies 0.41 Å from a site of Si, which in the perfect crystal has 4 neighbours at a mean 2.35 Å. One Se has 3 Si at 2.41 Å, and lies 0.40 Å from a site of Si, which in the perfect crystal has 4 neighbours at a mean 2.35 Å.", "nearest_atoms_Å": ["Se -0.91 0.91 0.91", "Se 0.91 -0.91 -0.91", "Si 0.72 2.16 2.17", "Si -0.73 -2.16 -2.16", "Si 2.16 0.73 -2.16", "Si -2.17 2.16 -0.72", "Si 2.16 -2.16 0.73", "Si -2.16 -0.72 2.16"]}, "Bader_charges_and_volumes_in_HSE06": "Se -1.07 e and 29.3 Å³; Se -1.07 e and 29.3 Å³", "elastic_dipole_eV": {"HSE06": [5.2, 5.2, 5.2, 1.4, -1.4, -1.4], "DD-r²SCAN": [5.5, 5.5, 5.5, 1.4, -1.4, -1.4], "r²SCAN": [5.4, 5.4, 5.4, 1.4, -1.4, -1.4]}, "relaxation_volume_Å3": {"HSE06": 8.6, "DD-r²SCAN": 8.9, "r²SCAN": 9.0}, "slopes_of_the_formation_energy": {"meV_per_%_of_biaxial_strain": {"(0 0 1), (0 1 0), (1 0 0)": {"HSE06": -66, "DD-r²SCAN": -69, "r²SCAN": -69}}, "meV_per_%_of_strain_under_uniaxial_stress": {"[1 1 0], [1 0 1], [0 1 -1]": {"HSE06": -16, "DD-r²SCAN": -17, "r²SCAN": -17}, "[1 -1 0], [1 0 -1], [0 1 1]": {"HSE06": -46, "DD-r²SCAN": -48, "r²SCAN": -47}}}}], "levels": [{"transition": "(+2/+1)", "above_the_valence_band_eV": {"HSE06": 0.75, "DD-r²SCAN": 0.66, "r²SCAN": 0.4}, "growth_of_its_distance_from_the_valence_band_meV_per_GPa": {"HSE06": -9, "DD-r²SCAN": -8, "r²SCAN": -9}, "growth_of_its_distance_from_the_conduction_band_meV_per_GPa": {"HSE06": -8, "DD-r²SCAN": -9, "r²SCAN": -9}}, {"transition": "(+1/0)", "above_the_valence_band_eV": {"HSE06": 1.0, "DD-r²SCAN": 0.92, "r²SCAN": 0.66}, "growth_of_its_distance_from_the_valence_band_meV_per_GPa": {"HSE06": -11, "DD-r²SCAN": -10, "r²SCAN": -11}, "growth_of_its_distance_from_the_conduction_band_meV_per_GPa": {"HSE06": -7, "DD-r²SCAN": -7, "r²SCAN": -7}}], "agreement_of_the_methods": "Each of the defect's volumes and slopes has 3 methods. Of the 17 that aren't close to zero, they agree on every sign, and their range is a median 5% of the largest size. They agree on the order of the charges' volumes.", "series_in_HSE06": {"hydrostatic_pressure": {"volume_change_%": [-1.5, 0.0, 1.5], "pressure_GPa": [1.52, 0.0, -1.42], "band_gap_eV": [1.109, 1.136, 1.162], "charge_+2": {"change_in_formation_energy_meV": [110, 0, -108], "the_same_at_the_conduction_band_meV": [56, 0, -57], "mean_distance_from_Se_to_its_3_nearest_Si_Å": [2.378, 2.39, 2.401]}, "charge_+1": {"change_in_formation_energy_meV": [95, 0, -95], "the_same_at_the_conduction_band_meV": [68, 0, -69], "mean_distance_from_Se_to_its_3_nearest_Si_Å": [2.389, 2.401, 2.413]}, "charge_0": {"change_in_formation_energy_meV": [78, 0, -79], "mean_distance_from_Se_to_its_3_nearest_Si_Å": [2.398, 2.411, 2.424]}, "(+2/+1)_above_the_valence_band_eV": [0.735, 0.75, 0.763], "(+1/0)_above_the_valence_band_eV": [0.979, 0.997, 1.012]}, "biaxial_strain_on_(0 0 1)_unless_another_is_named": {"strain_%": [-2.0, -1.0, 0.0, 1.0, 2.0], "stress_GPa": [-3.92, -1.9, 0.0, 1.8, 3.49], "volume_change_per_unit_strain": 1.26, "band_gap_eV": [0.89, 1.015, 1.136, 0.965, 0.799], "rise_of_the_valence_top_beyond_its_mean_slope_meV": [97, 46, 0, 86, 169], "what_spin–orbit_coupling_would_add_to_that_rise_meV": [0, 0, 0, -14, -16], "charge_+2": {"change_in_formation_energy_meV": [343, 175, 0, 73, 127], "the_same_at_the_conduction_band_meV": [-149, -67, 0, -269, -547], "mean_distance_from_Se_to_its_3_nearest_Si_Å": [2.371, 2.38, 2.39, 2.4, 2.41]}, "charge_+1": {"change_in_formation_energy_meV": [186, 107, 0, -14, -65], "the_same_at_the_conduction_band_meV": [-60, -14, 0, -185, -402], "mean_distance_from_Se_to_its_3_nearest_Si_Å": [2.381, 2.391, 2.401, 2.411, 2.42]}, "charge_0": {"change_in_formation_energy_meV": [21, 35, 0, -100, -261], "mean_distance_from_Se_to_its_3_nearest_Si_Å": [2.389, 2.4, 2.411, 2.42, 2.428]}, "(+2/+1)_above_the_valence_band_eV": [0.592, 0.682, 0.75, 0.663, 0.558], "(+1/0)_above_the_valence_band_eV": [0.832, 0.925, 0.997, 0.91, 0.8], "notes": ["At +2%, (+1/0) lies in the conduction band, so the charge 0 isn't stable in the gap there, though the supercell holds it."]}, "uniaxial_stress_along_[1 1 0]_unless_another_is_named": {"strain_%": [-1.0, 0.0, 1.0], "stress_GPa": [-1.76, 0.0, 1.7], "volume_change_per_unit_strain": 0.59, "band_gap_eV": [1.027, 1.136, 1.048], "rise_of_the_valence_top_beyond_its_mean_slope_meV": [74, 0, 40], "what_spin–orbit_coupling_would_add_to_that_rise_meV": [-13, 0, -5], "charge_+2": {"direction": ["[1 1 0]", null, "[1 -1 0]"], "change_in_formation_energy_meV": [128, 0, -28], "the_same_at_the_conduction_band_meV": [-90, 0, -205], "mean_distance_from_Se_to_its_3_nearest_Si_Å": [2.383, 2.39, 2.392]}, "charge_+1": {"direction": ["[1 1 0]", null, "[1 -1 0]"], "change_in_formation_energy_meV": [63, 0, -40], "the_same_at_the_conduction_band_meV": [-46, 0, -129], "mean_distance_from_Se_to_its_3_nearest_Si_Å": [2.394, 2.401, 2.404]}, "charge_0": {"direction": ["[1 1 0]", null, "[1 -1 0]"], "change_in_formation_energy_meV": [-7, 0, -53], "mean_distance_from_Se_to_its_3_nearest_Si_Å": [2.404, 2.411, 2.414]}, "(+2/+1)_above_the_valence_band_eV": [0.684, 0.75, 0.738], "(+1/0)_above_the_valence_band_eV": [0.927, 0.997, 0.984]}}, "run_times": ["HSE06 relaxation and search for lower states of the perfect supercell, in the DFT code (256 atoms): 30 s on one H200.", "HSE06 relaxation and search for lower states, in the DFT code, 3 runs (256 atoms): 41 to 49 s each on one H100.", "HSE06 relaxations and searches for lower states under strain of the perfect supercell, in the DFT code, 2 runs (256 atoms): 59 to 105 s each on one H100.", "HSE06 relaxations and searches for lower states under strain of the perfect supercell, in the DFT code, 2 runs (256 atoms): 61 to 65 s each on one H200.", "HSE06 relaxations and searches for lower states under strain, in the DFT code, 3 runs (256 atoms): 267 to 298 s each on one H100.", "DD-r²SCAN relaxation and search for lower states of the perfect supercell, in the DFT code (256 atoms): 47 s on one H200.", "DD-r²SCAN relaxation and search for lower states, in the DFT code, 3 runs (256 atoms): 54 to 63 s each on one H100.", "r²SCAN relaxation and search for lower states of the perfect supercell, in the DFT code (256 atoms): 158 s on 16 vCPUs (AMD EPYC).", "r²SCAN relaxation and search for lower states, in the DFT code, 3 runs (256 atoms): 264 to 606 s each on 16 vCPUs (AMD EPYC 9755)."]}